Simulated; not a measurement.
{"property": "cleavage with guests", "host": "RuAl", "host_structure": "B2", "plane": "(1 1 0)", "guest": "Ti on Al sites", "coverage": "1.99 per nm², which is 1 in 4 of the plane's own cells", "series": ["The cleavage of B2 RuAl on (1 1 0), with guests on Al sites, 1 in 4 cells", "The cleavage of B2 RuAl on (1 1 0), with Ti on Al sites"], "definition": "The guests lie in an ordered sheet at the cut. The work of separation is the energy to part the crystal at a cut, per unit area, and so is the sum of the two new faces' energies. The rigid one moves the two sides apart with no atom relaxed, and the traction is its slope with the opening. The relaxed work's change for each guest is the guest's energy on the new face less that in the crystal, which is the segregation energy in Rice and Wang's theory of embrittlement. A negative one weakens the crystal. The number of guests is fixed, as in a fast fracture, and every cell is neutral. The relaxed work takes them from their lowest form in the crystal to their lowest on a face, and the rigid one parts the crystal as it has relaxed around them. The rigid values are those of one cut. The cut one layer further along, or one that leaves the guests on the other half, can be weaker. Other defects of the same atoms in the crystal, such as an interstitial guest beside a vacancy, weren't searched, and may be lower. The z axis is the plane's normal, so a slab's upper face is (1 1 0).", "method": "r²SCAN in VASP 6.6.1 (a patched build), on 56 sites that are 14.8 Å thick, in a cell of 7.30 × 7.30 Å at 71°, with about 12.5 Å of vacuum once they're apart. The learned potential PET-MAD ranked the plane's cuts, of which r²SCAN's lowest was taken, and searched the clean faces for a reconstruction in this cell. It then relaxed the guest from the faces' outermost Al sites, and from each sort of Al site in the crystal, in 22 relaxations. r²SCAN relaxed the lowest forms, and every value and structure here is DFT's. In the crystal the plane's lattice and the cell's lean were held, and its height relaxed on the coarser mesh, so the traction at no opening isn't quite zero. Moments were tried with the guest in the crystal. In the guest's relaxations, the host's own atoms were given moments only on a face whose clean form has some. Proposed forms in which a layer peels off were left out, since in a metastable crystal they begin another phase. So were clean faces on which the search's heat or hard shakes had put an atom on another element's site, or sunk one metal below another, which takes diffusion. The slab's middle, with 8 of its atoms, was held as in the crystal. The rest was relaxed on 12 k-points, and the energy is on 32 k-points, with Methfessel–Paxton smearing of 0.2 eV and, where its faces differ, a dipole correction. A relaxation had that only if the slab has a gap and its two vacuum levels differ by over 1 eV. The closed cell has the same points in the plane, and its cut was opened by lengthening its third vector, with fewer points along that as it opens, which can move the curve's tail by up to 3% of the work. All values are from plane waves to 600 eV and the PAW datasets Ru_sv_GW, Al and Ti_sv_GW. Stresses were corrected for the basis's Pulay stress. Moments, parallel on each face, were tried on any d elements among the atoms that lose bonds. A magnetic state is given if it's over 4 meV lower, so where moments are just setting in, a traction can be too high by a few per cent of the peak. PBEsol, RPBE and r²SCAN+rVV10 repeated the key energies, and the traction at r²SCAN's peak, as single points on its structures, strained to their own lattices, but for r²SCAN+rVV10, which is on r²SCAN's. The other functionals had the starting moments of r²SCAN's magnetic states, and tried no others. Bader's charges are from critic2. Neighbours are listed out to 3.15 Å, or to 1.22 times the nearest one's distance if that is more, and gaps are those on the k-mesh. There is no spin–orbit coupling, zero-point motion or temperature.", "known_errors": "Values of this sort haven't been checked against measurements. In a few tests, a finer k-mesh, a thicker slab or single points in a second code, our DFT code, moved a guest's change in the relaxed work by about 0.01 eV, or under 1% of its cell's work. A harder search of 9 random cases moved none by over 0.01 eV. Those forms are included, but a face, or a guest on a site, may have a lower one too. The changes in the rigid work and the traction depend far more on the guest's form, and on how it lies to the cut: with N in AlN, two equally low forms give the first as 0.0 and −1.0 eV. ", "doubts": ["Some of these results are doubtful; see the notes after them."], "change_in_the_relaxed_work_eV_per_guest": {"r2SCAN": 0.33, "PBEsol": 0.31, "RPBE": 0.29, "r2SCAN+rVV10": 0.35}, "agreement_on_that_change": "The methods agree on the sign. They span 0.06 eV, or 19% of their mean size.", "change_in_the_relaxed_work_percent": {"r2SCAN": 2.1, "PBEsol": 1.9, "RPBE": 2.2, "r2SCAN+rVV10": 2.1}, "change_in_the_rigid_work_eV_per_guest": {"r2SCAN": 0.38, "PBEsol": 0.36, "RPBE": 0.34, "r2SCAN+rVV10": 0.4}, "change_in_the_peak_traction_percent": {"r2SCAN": 1.4, "PBEsol": 1.9, "RPBE": 1.7, "r2SCAN+rVV10": 1.6}, "agreement_on_the_traction's_change": "A method is within 1.5 percentage points of zero, so the sign is unsure. The methods span 0.5 percentage points, or 30% of their mean size.", "relaxed_work_of_separation_J_per_m2": {"with_guests": {"r2SCAN": 4.97, "PBEsol": 5.16, "RPBE": 4.21, "r2SCAN+rVV10": 5.55}, "clean": {"r2SCAN": 4.87, "PBEsol": 5.06, "RPBE": 4.12, "r2SCAN+rVV10": 5.44}}, "peak_traction_GPa": {"with_guests": {"r2SCAN": 35.8, "PBEsol": 35.5, "RPBE": 30.6, "r2SCAN+rVV10": 37.2}, "clean": {"r2SCAN": 35.3, "PBEsol": 34.9, "RPBE": 30.1, "r2SCAN+rVV10": 36.6}}, "cut": {"bonds_broken_in_the_cell": "16 Ru–Al of 2.58 Å, 8 Ru–Ru of 2.98 Å, 8 Al–Al of 2.98 Å", "outermost_atoms": "4 Ru + 4 Al on both faces", "gap_between_its_atomic_planes_ang": 2.11}, "perfect_crystal_r2SCAN": {"space_group": "Pm-3m (221)", "conventional_cell_to_which_the_indices_refer": {"a_ang": 2.981}, "atoms": [{"element": "Ru", "neighbours_ang": "8 Al at 2.582, 6 Ru at 2.981", "bader_charge_e": -2.05}, {"element": "Al", "neighbours_ang": "8 Ru at 2.582, 6 Al at 2.981", "bader_charge_e": 2.05}]}, "guest_in_the_crystal_r2SCAN": {"distance_from_the_cut's_middle_ang": 1.06, "neighbours_ang": "8 Ru at 2.610, 2 Al at 2.954, 4 Al at 2.980", "bader_charge_e": 1.47, "expansion_along_the_normal_ang": 0.03, "starts_on_the_coarser_mesh": [{"start": "one of the search's", "ended": "as the one given"}], "structure": {"cell_ang": [[5.962, -4.216, 0.0], [5.962, 4.216, 0.0], [0.0, -2.108, 14.784]], "atoms_ang": ["Ru 0.002 2.107 1.054", "Al -1.490 -0.004 1.052", "Ru -0.001 4.219 3.169", "Al -1.490 2.110 3.173", "Ru 0.000 6.323 5.282", "Al -1.490 4.216 5.282", "Ru -0.002 8.432 7.385", "Al -1.490 6.324 7.390", "Ru -0.002 10.541 9.503", "Al -1.490 8.429 9.499", "Ru 0.012 12.649 11.592", "Al -1.490 10.543 11.620", "Ru 0.014 14.779 13.727", "Ru 2.969 2.106 1.079", "Al 1.489 -0.002 1.066", "Ru 2.983 4.214 3.169", "Al 1.477 2.109 3.184", "Ru 2.983 6.323 5.287", "Al 1.490 4.215 5.280", "Ru 2.981 8.432 7.390", "Al 1.490 6.324 7.392", "Ru 2.982 10.536 9.502", "Al 1.477 8.431 9.488", "Ru 2.979 12.648 11.618", "Al 1.489 10.541 11.606", "Ru 2.967 14.731 13.729", "Al 1.464 12.647 13.728", "Ru 5.974 2.106 1.079", "Al 4.471 0.001 1.055", "Ru 5.959 4.214 3.169", "Al 4.471 2.107 3.175", "Ru 5.960 6.323 5.287", "Al 4.471 4.214 5.277", "Ru 5.962 8.432 7.390", "Al 4.471 6.325 7.395", "Ru 5.961 10.536 9.502", "Al 4.471 8.432 9.496", "Ru 5.964 12.648 11.618", "Al 4.471 10.538 11.617", "Ru 5.976 14.731 13.729", "Al 4.471 12.647 13.728", "Ru 8.941 2.107 1.054", "Al 7.454 -0.002 1.066", "Ru 8.944 4.219 3.169", "Al 7.465 2.109 3.184", "Ru 8.943 6.323 5.282", "Al 7.453 4.215 5.280", "Ru 8.945 8.432 7.385", "Al 7.453 6.324 7.392", "Ru 8.945 10.541 9.503", "Al 7.465 8.431 9.488", "Ru 8.931 12.649 11.592", "Al 7.454 10.541 11.606", "Ru 8.929 14.779 13.727", "Al 7.479 12.647 13.728", "Ti -1.490 12.647 13.728"]}}, "guest_on_a_face_r2SCAN": {"face": "upper", "height_over_the_host's_outermost_atom_ang": -0.07, "neighbours_ang": "2 Ru at 2.516, 4 Ru at 2.612, 2 Al at 2.934, 2 Al at 2.966", "bader_charge_e": 1.34, "moment_muB": -0.06, "work_function_eV": {"upper_face": 4.78, "lower_face": 4.8}, "moment_muB_per_cell": 2.06, "starts_on_the_coarser_mesh": [{"start": "one of the search's", "ended": "as the one given"}], "structure": {"cell_ang": [[5.962, -4.216, 0.0], [5.962, 4.216, 0.0], [0.0, 0.0, 25.1]], "atoms_ang": ["Ru 0.001 2.107 6.251", "Al -1.490 -0.001 6.298", "Ru 0.000 4.215 8.375", "Al -1.490 2.107 8.351", "Ru 0.001 6.323 10.457", "Al -1.490 4.215 10.469", "Ru 0.000 8.431 12.574", "Al -1.490 6.323 12.574", "Ru -0.002 10.544 14.689", "Al -1.490 8.431 14.680", "Ru -0.003 12.647 16.797", "Al -1.490 10.525 16.799", "Ru 0.025 14.773 18.899", "Ru 2.981 2.108 6.251", "Al 1.490 -0.001 6.298", "Ru 2.981 4.215 8.374", "Al 1.491 2.107 8.350", "Ru 2.980 6.323 10.457", "Al 1.492 4.215 10.468", "Ru 2.981 8.431 12.574", "Al 1.491 6.323 12.574", "Ru 2.984 10.534 14.689", "Al 1.480 8.431 14.676", "Ru 2.979 12.647 16.780", "Al 1.491 10.539 16.781", "Ru 2.957 14.736 18.899", "Al 1.475 12.647 18.880", "Ru 5.963 2.108 6.251", "Al 4.472 -0.001 6.298", "Ru 5.963 4.215 8.374", "Al 4.472 2.107 8.351", "Ru 5.963 6.323 10.457", "Al 4.472 4.215 10.466", "Ru 5.962 8.431 12.574", "Al 4.472 6.323 12.574", "Ru 5.960 10.534 14.689", "Al 4.472 8.431 14.687", "Ru 5.965 12.647 16.780", "Al 4.472 10.553 16.799", "Ru 5.987 14.736 18.899", "Al 4.472 12.647 18.876", "Ru 8.943 2.107 6.251", "Al 7.453 -0.001 6.298", "Ru 8.944 4.215 8.375", "Al 7.453 2.107 8.350", "Ru 8.942 6.323 10.457", "Al 7.452 4.215 10.468", "Ru 8.943 8.431 12.574", "Al 7.453 6.323 12.574", "Ru 8.946 10.544 14.689", "Al 7.463 8.431 14.676", "Ru 8.947 12.647 16.797", "Al 7.453 10.539 16.781", "Ru 8.919 14.773 18.899", "Al 7.469 12.647 18.880", "Ti -1.490 12.647 18.826"]}}, "clean_slab_r2SCAN": {"work_function_eV": 4.8, "moment_muB_per_cell": 2.61, "largest_move_from_the_crystal's_sites_ang": 0.04}, "rigid_opening_with_guests_r2SCAN": {"columns": ["opening_ang", "energy_J_per_m2", "traction_GPa", "largest_moment_muB"], "rows": ["0 | 0.0 | 0.04 | –", "0.25 | 0.39 | 27.3 | –", "0.45 | 1.026 | 35.0 | –", "0.54 | 1.345 | 35.8 | –", "0.65 | 1.732 | 35.0 | 0.31", "0.9 | 2.552 | 30.2 | 0.36", "1.4 | 3.73 | 17.5 | 0.37", "2.2 | 4.597 | 6.08 | 0.35", "apart | 4.996 | – | 0.35"]}, "rigid_opening_clean_r2SCAN": {"columns": ["opening_ang", "energy_J_per_m2", "traction_GPa", "largest_moment_muB"], "rows": ["0 | 0.0 | 0.04 | –", "0.25 | 0.389 | 27.1 | –", "0.45 | 1.019 | 34.6 | –", "0.53 | 1.299 | 35.3 | –", "0.65 | 1.712 | 34.2 | 0.27", "0.9 | 2.511 | 29.4 | 0.34", "1.4 | 3.653 | 16.9 | 0.35", "2.2 | 4.492 | 5.88 | 0.33", "apart | 4.876 | – | 0.32"]}, "notes_on_the_results": {"doubts": ["From either of two starts, a single point for PBEsol's value kept under half the moments of the state that it repeats, so it may be another magnetic state's.", "From either of two starts, a single point for RPBE's value kept under half the moments of the state that it repeats, so it may be another magnetic state's.", "r²SCAN gave the host's atoms at the faces moments of up to 0.35 μB, though the crystal isn't a magnet. It tends to overstate metals' magnetism."]}, "run_times": ["r²SCAN relaxation of the crystal, in VASP (2 atoms): 242 s on 16 vCPUs (AMD EPYC).", "a search of cuts and their faces on the learned potential PET-MAD (14 atoms): 96 s on 16 vCPUs (AMD EPYC).", "r²SCAN relaxation of a slab, in VASP, 2 runs (14 atoms): 678 to 755 s each on 16 vCPUs (AMD EPYC, Intel Xeon).", "r²SCAN relaxation of a slab, from a shake, in VASP (14 atoms): 1,520 s on 16 vCPUs (AMD EPYC).", "a search of faces in a wider cell on the learned potential PET-MAD (56 atoms): 302 s on 16 vCPUs (AMD EPYC).", "r²SCAN relaxation of a slab, in VASP, 2 runs (56 atoms): 4,438 to 9,684 s each on 32 vCPUs (AMD EPYC, Intel Xeon).", "r²SCAN relaxation of a slab, from a shake, in VASP (56 atoms): 13,866 s on 32 vCPUs (AMD EPYC).", "a search of a guest's sites on the learned potential PET-MAD (56 atoms): 63 s on 16 vCPUs (Intel Xeon).", "r²SCAN single point of the closed cell, in VASP, 3 runs (56 atoms): 1,090 to 2,155 s each on 32 vCPUs (AMD EPYC).", "r²SCAN single point of a slab, in VASP, 5 runs (56 atoms): 4,129 to 11,036 s each on 32 vCPUs (AMD EPYC, Intel Xeon).", "r²SCAN single point of a partly opened cut, in VASP, 14 runs (56 atoms): 1,538 to 14,355 s each on 32 vCPUs (AMD EPYC, Intel Xeon).", "PBEsol relaxation of the crystal, in VASP (2 atoms): 28 s on 16 vCPUs (AMD EPYC).", "PBEsol single point of the closed cell, in VASP, 2 runs (56 atoms): 920 to 1,280 s each on 32 vCPUs (AMD EPYC, Intel Xeon).", "PBEsol single point of a slab, in VASP, 8 runs (56 atoms): 2,849 to 13,150 s each on 32 vCPUs (AMD EPYC, Intel Xeon).", "PBEsol single point of a partly opened cut, in VASP, 2 runs (56 atoms): 1,486 to 1,757 s each on 32 vCPUs (AMD EPYC, Intel Xeon).", "RPBE relaxation of the crystal, in VASP (2 atoms): 31 s on 16 vCPUs (AMD EPYC).", "RPBE single point of the closed cell, in VASP, 2 runs (56 atoms): 760 to 1,635 s each on 32 vCPUs (AMD EPYC, Intel Xeon).", "RPBE single point of a slab, in VASP, 8 runs (56 atoms): 4,161 to 9,776 s each on 32 vCPUs (AMD EPYC, Intel Xeon).", "RPBE single point of a partly opened cut, in VASP, 2 runs (56 atoms): 1,496 to 1,885 s each on 32 vCPUs (AMD EPYC).", "r²SCAN+rVV10 single point of the closed cell, in VASP, 2 runs (56 atoms): 1,750 to 1,974 s each on 32 vCPUs (AMD EPYC, Intel Xeon).", "r²SCAN+rVV10 single point of a slab, in VASP, 5 runs (56 atoms): 3,779 to 9,063 s each on 32 vCPUs (AMD EPYC, Intel Xeon).", "r²SCAN+rVV10 single point of a partly opened cut, in VASP, 2 runs (56 atoms): 1,692 to 2,174 s each on 32 vCPUs (AMD EPYC, Intel Xeon).", "r²SCAN relaxation of the crystal with its guest, in VASP (56 atoms): 2,765 s on 32 vCPUs (Intel Xeon).", "r²SCAN trial of moments, in VASP (56 atoms): 2,207 s on 32 vCPUs (AMD EPYC)."]}